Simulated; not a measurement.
{"material": "Cm AlGa₃N₄(010) [wurtzite (11-20)] on F-43m SiGe(110)", "family": "junctions of semiconductors and insulators", "design": {"substrate": "SiGe", "film": "AlGa3N4", "fit": 1}, "method": "One abrupt interface between two stoichiometric slabs in vacuum, at 0 K, with the film strained to the substrate. Indices are on the axes of each space group's standard setting. Each crystal was relaxed beforehand in r²SCAN+rVV10 in VASP. The learned potential PET-MAD ranked its faces and endings, and with D3 chose the arrangement, and but for magnetic metals and some other magnets set the film's thinning and inner displacements and each slab's far face, which DFT holds as they are. r²SCAN+rVV10 in our DFT code (PAW, 480 eV, dipole correction) relaxed up to 6 Å on each side of the interface, and the same atoms of each slab alone, for up to three pairs of endings. The values are those of the pair with the highest work of separation less the cost of its two cuts, which is the potential's less what the bare slabs gain in DFT. Band edges are those of the unstrained bulk crystals in HSE06, plus any spin–orbit shift from r²SCAN in VASP, lined up by the atoms' potentials in each slab's middle, and followed to the interface along any field there.", "check_against_measurements": {"summary": "The valence offsets were compared with published measurements on 103 pairs, whatever face was measured, and the conduction offsets on 40, many of them derived from measured gaps. They were 0.91 and 0.93 eV off (root mean square). Half of the valence offsets were within 0.38 eV, but 19 missed by over 1 eV, and the worst by 3.9 eV. Sorted afterwards, those with a face that is said to be made neutral by a partly filled plane, or with a warning of a field, did no better than predicting no change, and those with a gap of over 6 eV were about 1.2 eV off. The work and the dipole are unchecked. About a fifth of the library was added after this comparison: most of its magnets, ordered alloys and semimetals, every crystal of over 24 atoms, and those with Pr, Nd or a noble gas.", "properties": {"valence offset": {"bar": "missed, with a mean error in a change of 0.92 eV, against a bar of 0.35 and 1.76 for predicting no change", "least_change_taken_as_resolved": "0.95 eV"}, "conduction offset": {"bar": "missed, with a mean error in a change of 0.70 eV, against a bar of 0.35 and 1.42 for predicting no change", "least_change_taken_as_resolved": "0.95 eV"}}}, "known_limit": "Our DFT code often warns that a k-mesh, which is shifted off Γ, lacks the crystal's symmetry. For 107 bulk crystals with that warning, the HSE06 gaps were within 0.1 eV of VASP's. Its effect on the slabs is untested.", "warnings": ["AlGa₃N₄ is a small ordered cell, which stands for a crystal whose mixed atoms are usually disordered. Its gap and band edges may differ from a random one's by a few tenths of an eV.", "Nothing tests how far the two crystals would react in time, or whether this interface could be grown. Other faces, endings or oxygen contents can give very different values."], "caution": "Some of these results are doubtful; see the notes after them.", "substrate": {"formula": "SiGe", "space_group": "F-43m", "lattice_lengths_A": [5.53, 5.53, 5.53], "face": "(110)", "cells_in_the_ending": 1, "outer_planes_before_relaxing": "SiGe, SiGe at 2.0 Å", "on_the_relaxed_bare_face": "each element's outermost atom lies at a depth of 0.0 Å for Ge and 0.8 Å for Si", "hse06_gap_eV": 1.01, "r2scan_rvv10_gap_without_spin_orbit_coupling_eV": 0.72, "spin_orbit_coupling_included": true, "bare_ionisation_energy_eV": 5.19, "bare_electron_affinity_eV": 4.18}, "film": {"formula": "AlGa3N4", "space_group": "Cm", "lattice_lengths_A": [11.642, 3.161, 5.475], "face": "(010)", "cells_in_the_ending": 1, "outer_planes_before_relaxing": "AlGa₃N₄, AlGa₃N₄ at 1.6 Å", "on_the_relaxed_bare_face": "each element's outermost atom lies at a depth of 0.0 Å for N, 0.2 Å for Ga and 0.3 Å for Al", "note": "The lattice lengths are the unstrained crystal's, and the bare levels the strained film's.", "hse06_gap_eV": 3.73, "r2scan_rvv10_gap_without_spin_orbit_coupling_eV": 2.87, "spin_orbit_coupling_included": true, "bare_ionisation_energy_eV": 6.6, "bare_electron_affinity_eV": 2.87}, "fit": "2 cells of AlGa₃N₄(010) on 5 of SiGe(110), with [001] along [001], in 108.1 Å² and 322 atoms; the film is strained by +1.0% and −4.8% in the plane and +1.2% along its normal", "values": {"valence_offset_eV": -2.1, "conduction_offset_eV": 0.63, "work_of_separation_J_per_m2": 2.14, "shortest_distance_across_A": 1.8, "interface_dipole_eV": -0.69, "alignment": "straddling (type I), with the lower conduction edge in SiGe and the higher valence edge in SiGe"}, "standard_errors": {}, "definitions": {"valence_offset_eV": "The film's valence edge less the substrate's.", "conduction_offset_eV": "The film's conduction edge less the substrate's.", "work_of_separation_J_per_m2": "The energy to part the interface into two relaxed slabs, with the film still strained.", "shortest_distance_across_A": "The shortest distance between an atom of the substrate and one of the film.", "interface_dipole_eV": "How far joining raises the film's levels against the substrate's, from where a common vacuum level puts them."}, "search": ["the learned potential PET-MAD, with D3's dispersion, relaxed 32 placings, and has a work of separation of 2.24 J/m² for this one", "SiGe ends, before relaxing and in one cell of its face, in SiGe, SiGe at 2.0 Å", "AlGa₃N₄ ends, before relaxing and in one cell of its face, in AlGa₃N₄, AlGa₃N₄ at 1.6 Å", "AlGa₃N₄'s indices are on its ordered cell's axes, and its (010) is the (11-20) face of its parent wurtzite", "the far face of SiGe, away from the interface, is capped with hydrogen, which the count of atoms includes"], "other_endings": [], "bonding": "shortest distance across 1.80 Å (N–Si, the film's atom first); contacts within 1.17 times their covalent radii and 0.7 Å of both atoms' shortest: N–Si 3.7 per nm² at 1.80–1.84 Å, N–Ge 2.8 per nm² at 1.96–2.00 Å, Ga–Si 1.8 per nm² at 2.31–2.36 Å, Ga–Ge 2.8 per nm² at 2.35–2.49 Å, Al–Si 0.9 per nm² at 2.47 Å", "structure": {"cell_A": [[0.0, 5.53, 0.0], [-19.553, 0.0, 0.0], [0.0, 0.0, 56.0]], "symbols": "Ge Si Ge Si Ge Si Ge Si Ge Si Ge Si Ge Si Ge Si Ge Si Ge Si Ge Si Ge Si H H Ge Si Ge Si Ge Si Ge Si Ge Si Ge Si Ge Si Ge Si Ge Si Ge Si Ge Si Ge Si H H Ge Si Ge Si Ge Si Ge Si Ge Si Ge Si Ge Si Ge Si Ge Si Ge Si Ge Si Ge Si H H Ge Si Ge Si Ge Si Ge Si Ge Si Ge Si Ge Si Ge Si Ge Si Ge Si Ge Si Ge Si H H Ge Si Ge Si Ge Si Ge Si Ge Si Ge Si Ge Si Ge Si Ge Si Ge Si Ge Si Ge Si H H Ga Ga Ga Al N N N N Ga Ga Ga Al N N N N Ga Ga Ga Al N N N N Ga Ga Ga Al N N N N Ga Ga Ga Al N N N N Ga Ga Ga Al N N N N Ga Ga Ga Al N N N N Ga Ga Ga Al N N N N Ga Ga Ga Al N N N N Ga Ga Ga Al N N N N Ga Ga Ga Al N N N N Ga Ga Ga Al N N N N Ga Ga Ga Al N N N N Ga Ga Ga Al N N N N Ga Ga Ga Al N N N N Ga Ga Ga Al N N N N Ga Ga Ga Al N N N N Ga Ga Ga Al N N N N Ga Ga Ga Al N N N N Ga Ga Ga Al N N N N Ga Ga Ga Al N N N N Ga Ga Ga Al N N N N Ga Ga Ga Al N N N N Ga Ga Ga Al N N N N", "substrate_atoms": 130, "positions_from_the_learned_potential_A": [[-13.68, 2.75, 8.21], [-11.72, 1.4, 8.2], [-15.64, 0.0, 10.13], [-13.68, 4.15, 10.13], [-13.68, 2.77, 12.09], [-15.64, 1.38, 12.08], [-15.64, 0.0, 14.04], [-13.69, 4.15, 14.04], [-13.69, 2.77, 16.0], [-15.64, 1.38, 16.0], [-15.64, 5.53, 17.95], [-13.69, 4.15, 17.95], [-13.69, 2.77, 19.91], [-15.64, 1.38, 19.91], [-15.64, 0.0, 21.86], [-13.69, 4.15, 21.86], [-13.69, 2.77, 23.82], [-15.64, 1.38, 23.82], [-15.67, 5.49, 25.68], [-13.7, 4.17, 25.69], [-13.7, 2.78, 27.58], [-15.65, 1.44, 27.51], [-15.57, 0.14, 29.4], [-13.68, 4.31, 29.39], [-13.68, 3.64, 6.96], [-11.72, 0.52, 6.99], [-9.77, 2.75, 8.21], [-7.81, 1.4, 8.2], [-11.72, 0.0, 10.13], [-9.77, 4.15, 10.13], [-9.77, 2.77, 12.09], [-11.73, 1.38, 12.08], [-11.73, 0.0, 14.04], [-9.78, 4.15, 14.04], [-9.78, 2.77, 16.0], [-11.73, 1.38, 16.0], [-11.73, 5.53, 17.95], [-9.78, 4.15, 17.95], [-9.78, 2.77, 19.91], [-11.73, 1.38, 19.91], [-11.73, 0.0, 21.86], [-9.78, 4.15, 21.86], [-9.78, 2.77, 23.82], [-11.73, 1.38, 23.82], [-11.72, 5.47, 25.66], [-9.74, 4.14, 25.78], [-9.8, 2.71, 27.7], [-11.75, 1.43, 27.47], [-11.77, 0.08, 29.33], [-10.31, 3.89, 29.71], [-9.77, 3.64, 6.96], [-7.81, 0.52, 6.99], [-5.86, 2.75, 8.21], [-3.9, 1.4, 8.2], [-7.81, 0.0, 10.13], [-5.86, 4.15, 10.13], [-5.86, 2.77, 12.09], [-7.82, 1.38, 12.08], [-7.82, 0.0, 14.04], [-5.87, 4.15, 14.04], [-5.87, 2.77, 16.0], [-7.82, 1.38, 16.0], [-7.82, 5.53, 17.95], [-5.87, 4.15, 17.95], [-5.87, 2.77, 19.91], [-7.82, 1.38, 19.91], [-7.82, 0.0, 21.86], [-5.87, 4.15, 21.86], [-5.87, 2.77, 23.82], [-7.82, 1.38, 23.82], [-7.8, 0.01, 25.8], [-5.88, 4.12, 25.83], [-5.93, 2.8, 27.88], [-7.87, 1.31, 27.84], [-8.3, 5.37, 29.78], [-6.09, 4.21, 29.92], [-5.86, 3.64, 6.96], [-3.9, 0.52, 6.99], [-1.95, 2.75, 8.21], [-19.55, 1.4, 8.2], [-3.9, 0.0, 10.13], [-1.95, 4.15, 10.13], [-1.95, 2.77, 12.09], [-3.91, 1.38, 12.08], [-3.91, 0.0, 14.04], [-1.96, 4.15, 14.04], [-1.96, 2.77, 16.0], [-3.91, 1.38, 16.0], [-3.91, 5.53, 17.95], [-1.96, 4.15, 17.95], [-1.96, 2.77, 19.91], [-3.91, 1.38, 19.91], [-3.91, 0.0, 21.86], [-1.96, 4.15, 21.86], [-1.96, 2.77, 23.82], [-3.91, 1.38, 23.82], [-3.93, 0.0, 25.84], [-1.95, 4.12, 25.86], [-1.89, 2.69, 27.86], [-3.94, 1.43, 27.82], [-3.92, 0.0, 29.79], [-2.26, 3.68, 30.0], [-1.95, 3.64, 6.96], [-19.54, 0.52, 6.99], [-17.59, 2.75, 8.21], [-15.64, 1.4, 8.2], [-19.55, 0.0, 10.13], [-17.59, 4.15, 10.13], [-17.59, 2.77, 12.09], [-19.55, 1.38, 12.08], [0.0, 0.0, 14.04], [-17.6, 4.15, 14.04], [-17.6, 2.77, 16.0], [0.0, 1.38, 16.0], [0.0, 5.53, 17.95], [-17.6, 4.15, 17.95], [-17.6, 2.77, 19.91], [0.0, 1.38, 19.91], [0.0, 0.0, 21.86], [-17.6, 4.15, 21.86], [-17.6, 2.77, 23.82], [0.0, 1.38, 23.82], [-0.01, 0.02, 25.83], [-17.63, 4.15, 25.8], [-17.56, 2.77, 27.76], [-19.44, 1.32, 27.89], [-19.22, 0.12, 30.03], [-17.03, 3.89, 29.86], [-17.59, 3.64, 6.96], [-15.63, 0.52, 6.99], [-6.72, 4.14, 48.78], [-9.18, 0.1, 48.77], [-11.61, 4.11, 48.77], [-4.27, 0.09, 48.75], [-8.53, 3.9, 48.93], [-10.98, 0.31, 49.04], [-3.63, 3.95, 48.97], [-6.02, 0.29, 49.01], [-1.74, 1.19, 47.42], [-4.17, 3.0, 47.4], [-6.61, 1.18, 47.42], [-9.05, 3.01, 47.39], [-3.66, 1.14, 47.35], [-6.08, 3.02, 47.37], [-8.53, 1.21, 47.37], [-10.92, 3.02, 47.38], [-6.63, 3.94, 45.76], [-9.06, 0.24, 45.75], [-11.51, 3.94, 45.75], [-4.18, 0.25, 45.75], [-8.56, 3.89, 45.77], [-10.98, 0.26, 45.79], [-3.65, 3.97, 45.78], [-6.05, 0.25, 45.79], [-1.74, 1.17, 44.18], [-4.17, 3.02, 44.18], [-6.62, 1.16, 44.18], [-9.06, 3.02, 44.18], [-3.66, 1.14, 44.18], [-6.09, 3.01, 44.18], [-8.53, 1.21, 44.18], [-10.93, 3.0, 44.18], [-6.63, 3.93, 42.58], [-9.06, 0.25, 42.58], [-11.5, 3.92, 42.58], [-4.17, 0.25, 42.58], [-8.55, 3.9, 42.58], [-10.98, 0.24, 42.58], [-3.65, 3.97, 42.58], [-6.04, 0.24, 42.58], [-1.74, 1.17, 40.98], [-4.17, 3.02, 40.98], [-6.62, 1.16, 40.98], [-9.06, 3.02, 40.98], [-3.66, 1.14, 40.98], [-6.09, 3.01, 40.98], [-8.53, 1.21, 40.98], [-10.93, 3.0, 40.98], [-6.63, 3.93, 39.38], [-9.06, 0.25, 39.38], [-11.5, 3.92, 39.38], [-4.17, 0.25, 39.38], [-8.55, 3.9, 39.38], [-10.98, 0.24, 39.38], [-3.65, 3.97, 39.38], [-6.04, 0.24, 39.38], [-1.74, 1.17, 37.78], [-4.17, 3.02, 37.78], [-6.62, 1.16, 37.78], [-9.06, 3.02, 37.78], [-3.66, 1.14, 37.78], [-6.09, 3.01, 37.78], [-8.53, 1.21, 37.78], [-10.93, 3.0, 37.78], [-6.63, 3.92, 36.19], [-9.07, 0.24, 36.19], [-11.5, 3.93, 36.17], [-4.18, 0.23, 36.22], [-8.56, 3.89, 36.17], [-10.97, 0.26, 36.15], [-3.64, 3.96, 36.19], [-6.04, 0.23, 36.18], [-1.74, 1.16, 34.63], [-4.15, 2.95, 34.63], [-6.6, 1.14, 34.6], [-9.06, 2.99, 34.61], [-3.66, 1.08, 34.61], [-6.07, 2.99, 34.58], [-8.52, 1.18, 34.54], [-10.92, 3.05, 34.5], [-6.54, 3.92, 32.99], [-9.04, 0.17, 32.97], [-11.56, 4.01, 32.91], [-4.11, 0.15, 33.06], [-8.46, 3.84, 32.99], [-10.94, 0.31, 32.9], [-3.64, 3.87, 33.01], [-5.98, 0.23, 32.99], [-1.65, 1.01, 31.34], [-4.02, 2.88, 31.37], [-6.41, 1.11, 31.35], [-9.0, 2.77, 31.63], [-3.62, 0.97, 31.45], [-5.98, 3.05, 31.27], [-8.36, 1.08, 31.32], [-10.77, 3.07, 31.25], [-16.5, 4.14, 48.78], [-18.96, 0.1, 48.77], [-1.83, 4.11, 48.77], [-14.04, 0.09, 48.75], [-18.3, 3.9, 48.93], [-1.21, 0.31, 49.04], [-13.41, 3.95, 48.97], [-15.79, 0.29, 49.01], [-11.52, 1.19, 47.42], [-13.95, 3.0, 47.4], [-16.39, 1.18, 47.42], [-18.83, 3.01, 47.39], [-13.44, 1.14, 47.35], [-15.86, 3.02, 47.37], [-18.31, 1.21, 47.37], [-1.14, 3.02, 47.38], [-16.41, 3.94, 45.76], [-18.84, 0.24, 45.75], [-1.73, 3.94, 45.75], [-13.95, 0.25, 45.75], [-18.34, 3.89, 45.77], [-1.2, 0.26, 45.79], [-13.42, 3.97, 45.78], [-15.82, 0.25, 45.79], [-11.52, 1.17, 44.18], [-13.95, 3.02, 44.18], [-16.39, 1.16, 44.18], [-18.84, 3.02, 44.18], [-13.44, 1.14, 44.18], [-15.86, 3.01, 44.18], [-18.31, 1.21, 44.18], [-1.15, 3.0, 44.18], [-16.41, 3.93, 42.58], [-18.84, 0.25, 42.58], [-1.73, 3.92, 42.58], [-13.95, 0.25, 42.58], [-18.33, 3.9, 42.58], [-1.2, 0.24, 42.58], [-13.42, 3.97, 42.58], [-15.81, 0.24, 42.58], [-11.52, 1.17, 40.98], [-13.95, 3.02, 40.98], [-16.39, 1.16, 40.98], [-18.84, 3.02, 40.98], [-13.44, 1.14, 40.98], [-15.86, 3.01, 40.98], [-18.31, 1.21, 40.98], [-1.15, 3.0, 40.98], [-16.41, 3.93, 39.38], [-18.84, 0.25, 39.38], [-1.73, 3.92, 39.38], [-13.95, 0.25, 39.38], [-18.33, 3.9, 39.38], [-1.2, 0.24, 39.38], [-13.42, 3.97, 39.38], [-15.81, 0.24, 39.38], [-11.52, 1.17, 37.78], [-13.95, 3.02, 37.78], [-16.39, 1.16, 37.78], [-18.84, 3.02, 37.78], [-13.44, 1.14, 37.78], [-15.86, 3.01, 37.78], [-18.31, 1.21, 37.78], [-1.15, 3.0, 37.78], [-16.4, 3.95, 36.19], [-18.84, 0.24, 36.21], [-1.73, 3.93, 36.21], [-13.95, 0.26, 36.21], [-18.33, 3.91, 36.2], [-1.19, 0.23, 36.2], [-13.42, 3.99, 36.18], [-15.82, 0.25, 36.18], [-11.54, 1.2, 34.55], [-13.95, 3.06, 34.57], [-16.41, 1.21, 34.62], [-18.86, 3.02, 34.64], [-13.45, 1.18, 34.66], [-15.88, 3.06, 34.55], [-18.32, 1.23, 34.62], [-1.16, 2.99, 34.61], [-16.48, 4.01, 33.0], [-18.85, 0.28, 33.05], [-1.72, 3.91, 33.03], [-14.02, 0.37, 33.06], [-18.41, 3.92, 33.04], [-1.21, 0.23, 33.03], [-13.46, 4.11, 33.0], [-15.89, 0.31, 33.01], [-11.72, 1.27, 31.36], [-14.07, 3.17, 31.37], [-16.38, 1.22, 31.37], [-18.89, 3.06, 31.45], [-13.52, 1.45, 31.72], [-16.13, 3.16, 31.26], [-18.36, 1.25, 31.39], [-1.2, 3.02, 31.31]], "relaxed_positions_A": [[-13.68, 2.75, 8.21], [-11.72, 1.4, 8.2], [-15.64, 0.0, 10.13], [-13.68, 4.15, 10.13], [-13.68, 2.77, 12.09], [-15.64, 1.38, 12.08], [-15.64, 0.0, 14.04], [-13.69, 4.15, 14.04], [-13.69, 2.77, 16.0], [-15.64, 1.38, 16.0], [-15.64, 5.53, 17.95], [-13.69, 4.15, 17.95], [-13.69, 2.77, 19.91], [-15.64, 1.38, 19.91], [-15.64, 0.0, 21.86], [-13.69, 4.15, 21.86], [-13.69, 2.77, 23.82], [-15.64, 1.38, 23.82], [-15.66, 5.5, 25.68], [-13.7, 4.16, 25.69], [-13.72, 2.8, 27.6], [-15.66, 1.42, 27.52], [-15.63, 0.1, 29.42], [-13.68, 4.33, 29.41], [-13.68, 3.64, 6.96], [-11.72, 0.52, 6.99], [-9.77, 2.75, 8.21], [-7.81, 1.4, 8.2], [-11.72, 0.0, 10.13], [-9.77, 4.15, 10.13], [-9.77, 2.77, 12.09], [-11.73, 1.38, 12.08], [-11.73, 0.0, 14.04], [-9.78, 4.15, 14.04], [-9.78, 2.77, 16.0], [-11.73, 1.38, 16.0], [-11.73, 5.53, 17.95], [-9.78, 4.15, 17.95], [-9.78, 2.77, 19.91], [-11.73, 1.38, 19.91], [-11.73, 0.0, 21.86], [-9.78, 4.15, 21.86], [-9.78, 2.77, 23.82], [-11.73, 1.38, 23.82], [-11.73, 5.48, 25.67], [-9.75, 4.15, 25.77], [-9.79, 2.71, 27.7], [-11.76, 1.45, 27.45], [-11.78, 0.13, 29.33], [-10.32, 3.94, 29.68], [-9.77, 3.64, 6.96], [-7.81, 0.52, 6.99], [-5.86, 2.75, 8.21], [-3.9, 1.4, 8.2], [-7.81, 0.0, 10.13], [-5.86, 4.15, 10.13], [-5.86, 2.77, 12.09], [-7.82, 1.38, 12.08], [-7.82, 0.0, 14.04], [-5.87, 4.15, 14.04], [-5.87, 2.77, 16.0], [-7.82, 1.38, 16.0], [-7.82, 5.53, 17.95], [-5.87, 4.15, 17.95], [-5.87, 2.77, 19.91], [-7.82, 1.38, 19.91], [-7.82, 0.0, 21.86], [-5.87, 4.15, 21.86], [-5.87, 2.77, 23.82], [-7.82, 1.38, 23.82], [-7.81, -0.01, 25.78], [-5.89, 4.09, 25.85], [-5.94, 2.77, 27.92], [-7.89, 1.28, 27.8], [-8.27, 5.35, 29.77], [-6.06, 4.28, 29.92], [-5.86, 3.64, 6.96], [-3.9, 0.52, 6.99], [-1.95, 2.75, 8.21], [-19.55, 1.4, 8.2], [-3.9, 0.0, 10.13], [-1.95, 4.15, 10.13], [-1.95, 2.77, 12.09], [-3.91, 1.38, 12.08], [-3.91, 0.0, 14.04], [-1.96, 4.15, 14.04], [-1.96, 2.77, 16.0], [-3.91, 1.38, 16.0], [-3.91, 5.53, 17.95], [-1.96, 4.15, 17.95], [-1.96, 2.77, 19.91], [-3.91, 1.38, 19.91], [-3.91, 0.0, 21.86], [-1.96, 4.15, 21.86], [-1.96, 2.77, 23.82], [-3.91, 1.38, 23.82], [-3.94, -0.0, 25.84], [-1.95, 4.14, 25.84], [-1.9, 2.73, 27.81], [-3.92, 1.43, 27.8], [-3.89, 0.0, 29.75], [-2.27, 3.7, 29.98], [-1.95, 3.64, 6.96], [-19.54, 0.52, 6.99], [-17.59, 2.75, 8.21], [-15.64, 1.4, 8.2], [-19.55, 0.0, 10.13], [-17.59, 4.15, 10.13], [-17.59, 2.77, 12.09], [-19.55, 1.38, 12.08], [0.0, 0.0, 14.04], [-17.6, 4.15, 14.04], [-17.6, 2.77, 16.0], [0.0, 1.38, 16.0], [0.0, 5.53, 17.95], [-17.6, 4.15, 17.95], [-17.6, 2.77, 19.91], [0.0, 1.38, 19.91], [0.0, 0.0, 21.86], [-17.6, 4.15, 21.86], [-17.6, 2.77, 23.82], [0.0, 1.38, 23.82], [-0.01, 0.03, 25.82], [-17.62, 4.16, 25.79], [-17.55, 2.78, 27.76], [-19.45, 1.37, 27.83], [-19.26, 0.2, 30.01], [-17.03, 3.82, 29.91], [-17.59, 3.64, 6.96], [-15.63, 0.52, 6.99], [-6.69, 4.16, 48.79], [-9.16, 0.12, 48.78], [-11.58, 4.13, 48.79], [-4.24, 0.11, 48.76], [-8.5, 3.93, 48.94], [-10.96, 0.33, 49.05], [-3.61, 3.97, 48.99], [-5.99, 0.32, 49.02], [-1.72, 1.22, 47.44], [-4.15, 3.03, 47.42], [-6.59, 1.21, 47.44], [-9.03, 3.03, 47.41], [-3.63, 1.16, 47.37], [-6.06, 3.04, 47.39], [-8.5, 1.23, 47.38], [-10.89, 3.04, 47.39], [-6.61, 3.97, 45.77], [-9.04, 0.27, 45.77], [-11.48, 3.96, 45.77], [-4.15, 0.27, 45.77], [-8.53, 3.92, 45.79], [-10.95, 0.29, 45.81], [-3.62, 3.99, 45.79], [-6.02, 0.28, 45.8], [-1.71, 1.19, 44.19], [-4.15, 3.04, 44.19], [-6.59, 1.18, 44.19], [-9.03, 3.04, 44.19], [-3.64, 1.16, 44.19], [-6.06, 3.03, 44.19], [-8.51, 1.23, 44.19], [-10.9, 3.03, 44.19], [-6.6, 3.96, 42.59], [-9.04, 0.27, 42.59], [-11.48, 3.95, 42.59], [-4.14, 0.28, 42.59], [-8.53, 3.92, 42.59], [-10.95, 0.27, 42.59], [-3.62, 4.0, 42.59], [-6.01, 0.26, 42.59], [-1.71, 1.19, 40.99], [-4.15, 3.04, 40.99], [-6.59, 1.18, 40.99], [-9.03, 3.04, 40.99], [-3.64, 1.16, 40.99], [-6.06, 3.03, 40.99], [-8.51, 1.23, 40.99], [-10.9, 3.03, 40.99], [-6.6, 3.96, 39.39], [-9.04, 0.27, 39.39], [-11.48, 3.95, 39.39], [-4.14, 0.28, 39.39], [-8.53, 3.92, 39.39], [-10.95, 0.27, 39.39], [-3.62, 4.0, 39.39], [-6.01, 0.26, 39.39], [-1.71, 1.19, 37.79], [-4.15, 3.04, 37.8], [-6.59, 1.18, 37.79], [-9.03, 3.04, 37.8], [-3.64, 1.16, 37.8], [-6.06, 3.03, 37.79], [-8.51, 1.23, 37.8], [-10.9, 3.03, 37.79], [-6.6, 3.95, 36.2], [-9.04, 0.27, 36.19], [-11.48, 3.96, 36.17], [-4.15, 0.25, 36.22], [-8.53, 3.91, 36.19], [-10.94, 0.29, 36.17], [-3.61, 3.98, 36.2], [-6.01, 0.26, 36.21], [-1.71, 1.19, 34.63], [-4.13, 2.98, 34.63], [-6.57, 1.18, 34.61], [-9.03, 3.02, 34.6], [-3.63, 1.1, 34.63], [-6.04, 3.02, 34.6], [-8.49, 1.2, 34.56], [-10.89, 3.07, 34.51], [-6.5, 3.96, 33.0], [-9.0, 0.21, 32.96], [-11.5, 4.03, 32.89], [-4.1, 0.16, 33.05], [-8.43, 3.87, 33.0], [-10.89, 0.33, 32.93], [-3.6, 3.88, 33.02], [-5.95, 0.27, 33.03], [-1.63, 1.06, 31.33], [-4.01, 2.88, 31.35], [-6.35, 1.13, 31.31], [-8.91, 2.82, 31.56], [-3.59, 0.96, 31.43], [-5.97, 3.13, 31.31], [-8.33, 1.1, 31.32], [-10.7, 3.11, 31.24], [-16.47, 4.16, 48.79], [-18.93, 0.12, 48.78], [-1.8, 4.13, 48.79], [-14.02, 0.11, 48.76], [-18.28, 3.93, 48.94], [-1.18, 0.33, 49.05], [-13.38, 3.97, 48.99], [-15.77, 0.32, 49.02], [-11.49, 1.22, 47.44], [-13.93, 3.03, 47.42], [-16.36, 1.21, 47.44], [-18.8, 3.03, 47.41], [-13.41, 1.16, 47.37], [-15.83, 3.04, 47.39], [-18.28, 1.23, 47.38], [-1.12, 3.04, 47.39], [-16.38, 3.97, 45.77], [-18.81, 0.27, 45.77], [-1.7, 3.96, 45.77], [-13.93, 0.27, 45.77], [-18.31, 3.92, 45.79], [-1.18, 0.29, 45.81], [-13.4, 3.99, 45.79], [-15.8, 0.28, 45.8], [-11.49, 1.19, 44.19], [-13.92, 3.04, 44.19], [-16.37, 1.18, 44.19], [-18.81, 3.04, 44.19], [-13.41, 1.16, 44.19], [-15.84, 3.03, 44.19], [-18.29, 1.23, 44.19], [-1.12, 3.03, 44.19], [-16.38, 3.96, 42.59], [-18.81, 0.27, 42.59], [-1.7, 3.95, 42.59], [-13.92, 0.28, 42.59], [-18.3, 3.92, 42.59], [-1.17, 0.27, 42.59], [-13.4, 4.0, 42.59], [-15.79, 0.26, 42.59], [-11.49, 1.19, 40.99], [-13.92, 3.04, 40.99], [-16.37, 1.18, 40.99], [-18.81, 3.04, 40.99], [-13.41, 1.16, 40.99], [-15.84, 3.03, 40.99], [-18.29, 1.23, 40.99], [-1.12, 3.03, 40.99], [-16.38, 3.96, 39.39], [-18.81, 0.27, 39.39], [-1.7, 3.95, 39.39], [-13.92, 0.28, 39.39], [-18.3, 3.92, 39.39], [-1.17, 0.27, 39.39], [-13.4, 4.0, 39.39], [-15.79, 0.26, 39.39], [-11.49, 1.19, 37.79], [-13.92, 3.04, 37.8], [-16.37, 1.18, 37.79], [-18.81, 3.04, 37.8], [-13.41, 1.16, 37.8], [-15.84, 3.03, 37.79], [-18.29, 1.23, 37.8], [-1.12, 3.03, 37.79], [-16.37, 3.97, 36.19], [-18.81, 0.27, 36.21], [-1.7, 3.95, 36.21], [-13.92, 0.28, 36.22], [-18.3, 3.93, 36.21], [-1.17, 0.26, 36.22], [-13.39, 4.0, 36.21], [-15.79, 0.27, 36.2], [-11.5, 1.22, 34.55], [-13.91, 3.08, 34.57], [-16.37, 1.22, 34.62], [-18.82, 3.05, 34.63], [-13.42, 1.2, 34.69], [-15.84, 3.07, 34.57], [-18.29, 1.25, 34.63], [-1.13, 3.02, 34.61], [-16.44, 4.01, 32.99], [-18.82, 0.3, 33.04], [-1.69, 3.94, 33.02], [-13.98, 0.38, 33.07], [-18.37, 3.95, 33.04], [-1.18, 0.27, 33.05], [-13.41, 4.13, 33.03], [-15.85, 0.31, 33.03], [-11.65, 1.3, 31.37], [-14.01, 3.19, 31.39], [-16.34, 1.22, 31.38], [-18.85, 3.1, 31.42], [-13.44, 1.48, 31.76], [-16.03, 3.14, 31.3], [-18.33, 1.27, 31.4], [-1.17, 3.1, 31.3]], "largest_force_eV_per_A": 0.067}, "notes_on_the_results": {"warnings": ["Alone, the slab of SiGe has states deep in its gap, as a face that isn't fully reconstructed does. Its bare levels, the dipole and the work may therefore be far from a real surface's, and so may the line-up where the crystals hardly bond."]}, "run_times": ["structure search with the learned potential PET-MAD and D3 (322 atoms): 1,001 s on 16 vCPUs (AMD EPYC).", "r²SCAN+rVV10 potentials and edges of a bulk crystal in our DFT code, 2 runs (2 to 8 atoms): 3 to 8 s each on 16 vCPUs (AMD EPYC, Intel Xeon).", "HSE06 band edges of a bulk crystal in our DFT code, 2 runs (2 to 8 atoms): 4 to 14 s each on 16 vCPUs (AMD EPYC, Intel Xeon).", "r²SCAN+rVV10 relaxation of a slab in our DFT code (322 atoms): 2,496 s on 60 vCPUs (Intel Xeon).", "r²SCAN+rVV10 single point of a slab in our DFT code (322 atoms): 403 s on 60 vCPUs (AMD EPYC).", "r²SCAN+rVV10 relaxation of a slab in our DFT code, 2 runs (130 to 192 atoms): 210 to 310 s each on 16 vCPUs (AMD EPYC).", "r²SCAN+rVV10 single point of a slab in our DFT code, 2 runs (130 to 192 atoms): 92 to 127 s each on 16 vCPUs (AMD EPYC)."]}